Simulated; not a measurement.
{"formula": "Ba5Bi4", "space_group": "Cmce", "property": "band gap", "method": {"name": "HSE06, without phonons or spin–orbit coupling, but for the values that name the coupling", "program": "dft", "known_error": "In our tests on 27 semiconductors to which it gave under 1 eV, HSE06 missed the measured gap by 0.2 eV on average."}, "notes": ["HSE06's band edges were sought on its k-mesh, at points where the ground state's bands lie at or near their edges, and where its own levels pointed to a narrower gap. So a place that symmetry doesn't fix is usually taken from those bands, and is only rough.", "The change that spin–orbit coupling makes to the gap is from HSE06 made self-consistent with it.", "In our tests on 16 gaps under 4 eV, HSE06 with the coupling was 0.2 eV narrower than measured on average, and it can be 1 eV narrower in an ionic crystal.", "Coordinates of k are in the reciprocal axes of the conventional cell.", "The remaining notes are on the crystal's structure and ground state.", "The ground state's two gaps alone don't show whether spin–orbit coupling has inverted the bands."], "caution": "Some of these results are doubtful; see the notes after them.", "values": {"band_gap_eV": 0.41, "gap_type": "indirect", "valence_top_at": "Γ", "conduction_bottom_at": "near k = (0, 0.02, 0.42)", "least_direct_gap_eV": 0.78, "least_direct_gap_at": "near k = (0, 0.33, 0)", "band_gap_with_spin_orbit_eV": 0.25, "least_direct_gap_with_spin_orbit_eV": 0.52}, "structure": {"cell": {"a": 18.035, "b": 9.2, "c": 9.244}, "sites": [["Ba", "4a", 0, 0, 0], ["Ba", "16g", 0.146, 0.1689, 0.335], ["Bi", "8d", 0.199, 0, 0], ["Bi", "8f", 0, 0.1175, 0.6176]], "relaxed_in": "r²SCAN+rVV10", "starting_structure": "a guess, made by putting other elements into another crystal's structure, and relaxing or resizing it with learned potentials"}, "ground_state": {"method": "r²SCAN+rVV10", "program": "dft", "energy_above_hull_meV_per_atom": 0, "band_gap_eV": 0.2, "band_gap_with_spin_orbit_eV": 0.08, "magnetic_order": "none"}, "notes_on_the_results": {"notes": ["At their nearest, the two edges' k-points lie 0.29 Å⁻¹ apart.", "In so narrow a gap the coupling may have inverted the bands, which this calculation doesn't check."]}, "run_times": {"this_property": ["HSE06 single point with band energies, 3 runs (18 atoms, 3×3×3 k-mesh): from 48 s (bands at 7 k-points) to 63 s (bands at 8 k-points) on 32 vCPUs (Intel Xeon), summing to 2.8 min.", "HSE06 single point with band energies, 3 runs (18 atoms, 6 k-points): from 39 s (bands at 8 k-points) to 59 s (bands at 7 k-points) on 16 vCPUs (Intel Xeon), summing to 2.5 min.", "HSE06+SOC single point with band energies, 3 runs (18 atoms, 3×3×3 k-mesh): from 26 min (bands at 2 k-points) to 36 min (bands at 8 k-points) on 8 vCPUs (Intel Xeon), summing to 89 min.", "Together these used 14 vCPU-hours."]}}